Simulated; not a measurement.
{"property": "nucleation of a metal on a surface: a small cluster, flat against heaped", "metal": "Zn", "atoms": 6, "substrate": "W(110), with half a layer of O in threefold hollows (2×1)", "series": ["Zn clusters on W(110), with half a layer of O in threefold hollows (2×1), by the number of atoms", "Clusters of 6 atoms on W(110), with half a layer of O in threefold hollows (2×1), by the metal", "Clusters of 6 Zn atoms, by the substrate"], "slab": "The slab was cut from the bulk crystal, with 4 atomic layers. The lowest 2 are held at the bulk's places. Its cell has 72 atoms.", "method": "Plane-wave PAW DFT, with a dipole correction, a 3×3 k-mesh and 0.15 eV of Gaussian smearing, from which the energies are extrapolated to none. r²SCAN+rVV10 (cutoff 570 eV) chose the structures. RPBE (510 eV) and PBEsol (510 eV) relaxed those again wherever they give a value, with no wider search. All are on r²SCAN+rVV10's lattice. In the DFT code each final energy had a search for lower electronic states with collinear spins, which doesn't try every magnetic order. There is no spin–orbit, zero-point or thermal term, and no vibrations were calculated. The free atom is in each method's lowest state, which needn't be the real atom's.", "search": "The learned potentials PET-MAD-S v1.6.0 and PET-OMat-S v1.0.0 (with D3) and a third one relaxed 530 random, grown and altered starts, and any that split or came within 4.3 Å of its periodic image was dropped. r²SCAN+rVV10 at 450 eV on a 2×2 k-mesh shifted off Γ began to relax 23 of their low structures, and went on with 6, of which 3 had the full settings. A potential also chose some of the relaxations' steps, but every structure here ends on DFT's own forces (at most 0.06 eV/Å, or 0.08 in the other relaxed methods).", "definitions": "A cluster is heaped if an atom sits on top of others, or stands over 1.2 Å above one and clearly further from the slab, so an upright one counts. Any other is called flat, and can be tilted, puckered or even three-dimensional. Either may be a saddle. One under which a bond of the slab has parted counts apart, as reacted. Reactions, alloying and defects weren't searched for. But for their difference, the energies are of the lower of flat and heaped, and a positive binding is a gain.", "known_errors": "This method missed our own marks against measurements. In r²SCAN+rVV10, dimers' binding on metals had a median error of 47% (0.09 eV; always guessing the measured median gives 34%), too strong in 6 of 14, with the right sign in 10 of 11 changes over 0.1 eV. Lone atoms' binding, nearly all on metals, had a median error of 26% (0.53 eV; always guessing the measured median gives 15%), too strong in 21 of 26, with the right sign in 48 of 62 changes over 0.1 eV. Whether the flat cluster of six is the lower gave the observed wetting in 50 of 59 pairs, and wrongly said 'wets' in 9 and 'does not wet' in 0, while guessing that metals alone are wetted gets 50. No nitride, silica or passivated face was among these. A search of twice the effort from another seed, on 25 random pairs of this sort, ended over 0.1 eV lower for 8 of 129 structures and as much higher for 1 (by at most 1.2 eV, or 11% of that one's binding against free atoms). It found 6 forms that the first hadn't, and missed 3. With a denser mesh (and a metal one layer thicker) or a wider sheet, the binding per atom of 12 clusters of four against free atoms moved by at most 0.09 eV (2%). Heaped less flat moved by at most 0.11 eV (10% of its mean size), but for one case whose new search missed the lowest heap, by 2.0 eV.", "doubts": ["Some of these results are doubtful; see the notes after them."], "note": "Its flat form's atoms differ in height by 1.0 Å, so that form isn't a level layer.", "energies_eV": {"heaped less flat, for the whole cluster (positive if flat is lower)": {"r²SCAN+rVV10": 0.21, "RPBE": 0.03, "PBEsol": 0.24}, "binding per atom, against lone adatoms": {"r²SCAN+rVV10": 0.26, "RPBE": 0.15, "PBEsol": 0.19}, "binding of the last atom, against a lone adatom": {"r²SCAN+rVV10": 0.33, "RPBE": 0.11, "PBEsol": 0.26}, "energy per atom over the bulk metal": {"r²SCAN+rVV10": 0.3, "RPBE": 0.23, "PBEsol": 0.31}, "binding per atom, against free atoms": {"r²SCAN+rVV10": 1.38, "RPBE": 0.51, "PBEsol": 1.27}, "binding against two clusters, of 4 and 2 atoms": {"r²SCAN+rVV10": 0.43, "RPBE": 0.12, "PBEsol": 0.33}, "binding against two clusters, of 3 and 3 atoms": {"r²SCAN+rVV10": -0.07, "RPBE": -0.17, "PBEsol": -0.2}}, "agreement_on_the_sign": {"heaped less flat, for the whole cluster (positive if flat is lower)": "too close to tell, as a value is within 0.05 eV of zero", "binding per atom, against lone adatoms": "all 3 methods agree"}, "structures_in_r²SCAN+rVV10": {"surface_cell_ang": [[10.95, 0.0], [-3.65, 10.32]], "flat": {"shape": "three-dimensional", "raised_atoms": 0, "distances_between_neighbours_ang": [2.52, 2.55, 2.56, 2.57, 2.65, 3.12], "each_atom's_nearest_in_the_slab_ang": ["W 2.73, W 2.76, O 2.87, W 2.97, O 3.05, O 3.08", "O 2.21, O 2.49", "O 2.61, W 2.77, W 2.89, W 2.98", "W 2.69, W 2.72, W 2.80, O 2.82, O 3.06", "O 2.43, W 2.69, W 2.76", "O 2.55, W 2.66, W 2.73, W 2.88"], "heights_over_the_clean_slab's_highest_atom_but_H_ang": [1.08, 1.94, 1.12, 0.96, 1.04, 0.96], "largest_move_of_a_slab_atom_but_H_ang": 0.13, "bader_charge_e": 0.85, "atoms'_Hirshfeld_moments_muB": [0.0, 0.0, 0.0, 0.0, 0.0, 0.0], "moment_of_the_cell_muB": 0.0, "work_function_eV": 4.37, "binding_within_the_cluster_lifted_off_and_frozen_eV": 0.96, "binding_of_that_frozen_cluster_to_the_slab_eV": 7.35, "distance_to_its_periodic_image_ang": 5.1, "atoms_from_its_middle_ang": ["Zn -2.48 -1.11 -0.11", "Zn -0.45 0.11 0.76", "Zn 1.64 1.53 -0.06", "Zn 0.94 4.00 -0.22", "Zn 2.36 -0.91 -0.14", "Zn -2.01 -3.62 -0.22"], "nearest_slab_atoms_ang": ["O -0.71 1.19 -1.15", "O 0.19 -1.39 -1.13", "O -4.37 -3.98 -1.11", "W -1.34 -2.20 -2.37", "W 1.41 5.57 -2.35", "W 3.22 0.41 -2.32", "W 2.32 2.97 -2.33", "W -2.26 0.39 -2.38", "W -3.07 -4.95 -2.36", "W 1.51 -2.35 -2.33", "W -0.35 2.81 -2.40", "O -1.71 3.74 -1.16", "W -0.43 -4.79 -2.33", "W 0.57 0.23 -2.41", "W -4.00 -2.34 -2.34", "O -5.33 -1.40 -1.12", "O 3.85 3.74 -1.14", "W 4.13 -2.19 -2.30", "O 1.05 -4.03 -1.14", "W -1.20 5.41 -2.30", "O 4.75 1.19 -1.14"]}, "heaped": {"shape": "three-dimensional", "raised_atoms": 1, "distances_between_neighbours_ang": [2.4, 2.43, 2.43, 2.54, 2.55, 2.77], "each_atom's_nearest_in_the_slab_ang": ["O 2.11", "O 2.12", "W 2.75, W 2.76, W 2.90, O 2.95", "W 2.67, W 2.73, W 2.82, O 2.83, O 3.03", "O 2.72", "W 2.66, O 2.71, W 2.75, W 2.86"], "heights_over_the_clean_slab's_highest_atom_but_H_ang": [0.94, 1.87, 1.09, 0.99, 2.44, 1.0], "largest_move_of_a_slab_atom_but_H_ang": 0.28, "bader_charge_e": 0.94, "atoms'_Hirshfeld_moments_muB": [0.0, 0.0, 0.0, 0.0, 0.0, 0.0], "moment_of_the_cell_muB": 0.0, "work_function_eV": 4.25, "binding_within_the_cluster_lifted_off_and_frozen_eV": 0.87, "binding_of_that_frozen_cluster_to_the_slab_eV": 7.22, "distance_to_its_periodic_image_ang": 4.8, "atoms_from_its_middle_ang": ["Zn -4.05 -0.09 -0.45", "Zn -2.08 0.91 0.48", "Zn 2.08 -0.42 -0.30", "Zn 1.13 2.18 -0.39", "Zn 0.19 0.30 1.05", "Zn 2.73 -2.87 -0.39"], "nearest_slab_atoms_ang": ["O -5.94 -0.62 -1.23", "O -1.53 1.91 -1.31", "W -3.05 1.13 -2.58", "W 3.34 -1.42 -2.53", "W 1.53 3.72 -2.54", "O 0.24 -3.25 -1.36", "W -4.77 -1.62 -2.57", "O -0.67 -0.67 -1.34", "W 2.46 1.14 -2.54", "W 1.62 -4.19 -2.54", "W -0.21 0.98 -2.58", "W 4.25 -4.03 -2.51", "W -5.67 1.01 -2.55", "W 0.69 -1.59 -2.56", "O 4.00 1.98 -1.35", "W -2.15 -1.46 -2.55", "O 5.75 -3.26 -1.36", "O 3.04 4.54 -1.37", "W -1.08 3.58 -2.52"]}}, "lone_adatom": {"binding_against_the_free_atom_eV": {"r²SCAN+rVV10": 1.13, "RPBE": 0.37, "PBEsol": 1.08}, "in_r²SCAN+rVV10": {"each_atom's_nearest_in_the_slab_ang": ["W 2.61, O 2.66, W 2.75, W 2.89"], "heights_over_the_clean_slab's_highest_atom_but_H_ang": [0.95], "largest_move_of_a_slab_atom_but_H_ang": 0.08, "bader_charge_e": 0.17, "atoms'_Hirshfeld_moments_muB": [0.0], "moment_of_the_cell_muB": 0.0, "work_function_eV": 4.8}}, "free_atom's_unpaired_electrons": {"r²SCAN+rVV10": 0.0, "RPBE": 0.0, "PBEsol": 0.0}, "bulk_metal_cohesive_energy_eV": {"r²SCAN+rVV10": 1.69, "RPBE": 0.74, "PBEsol": 1.58}, "clean_slab_in_r²SCAN+rVV10": {"work_function_eV": 5.13}, "other_runs": "Those of the lone adatom, the clean slab and the other references are in this pair's record of two atoms, and each smaller cluster's in its own.", "notes_on_the_results": {"doubts": ["With 4, 5 and 6 Zn a learned potential gave a lower structure that came too near its periodic image, such as an endless chain, so a larger cell may hold a lower and longer shape."]}, "run_times": ["relaxations with a learned potential, and not DFT, 5 runs (78 atoms): 1 to 20 s each on one shared H100.", "search for a cluster's structures on the learned potential PET-MAD-S v1.6.0 (78 atoms): 485 s on 8 vCPUs (AMD EPYC).", "search for a cluster's structures on the learned potential PET-OMat-S v1.0.0 (78 atoms): 371 s on 8 vCPUs (AMD EPYC).", "r²SCAN+rVV10 points of a first look at a cluster, in the DFT code, 8 runs (78 atoms): 10 to 15 s each on one H100.", "r²SCAN+rVV10 points of a first look at a cluster (first steps chosen on PET-OMat-S v1.0.0, corrected to them), in the DFT code, 8 runs (78 atoms): 16 to 24 s each on one H100.", "r²SCAN+rVV10 points of a first look at a cluster (first steps chosen on PET-MAD-S v1.6.0, corrected to them), in the DFT code, 7 runs (78 atoms): 18 to 23 s each on one H100.", "r²SCAN+rVV10 points that relax a cluster (first steps chosen on PET-OMat-S v1.0.0, corrected to them), in the DFT code, 3 runs (78 atoms): 24 to 39 s each on one H100.", "r²SCAN+rVV10 points that relax a cluster, with the search for lower states (first steps chosen on PET-MAD-S v1.6.0, corrected to them), in the DFT code, 3 runs (78 atoms): 53 to 56 s each on one H100.", "RPBE points that relax a cluster, with the search for lower states (first steps chosen on PET-MAD-S v1.6.0, corrected to them), in the DFT code, 2 runs (78 atoms): 36 to 43 s each on one H100.", "PBEsol points that relax a cluster, with the search for lower states (first steps chosen on PET-MAD-S v1.6.0, corrected to them), in the DFT code, 2 runs (78 atoms): 33 to 35 s each on one H100.", "r²SCAN+rVV10 single points of a cluster lifted off its slab, with the search for lower states, in the DFT code, 2 runs (6 atoms): 10 to 21 s each on one H100."]}